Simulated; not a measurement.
{"material": "I4₁/a BaWO₄(001) on F-43m SiGe(110)", "family": "junctions of semiconductors and insulators", "design": {"substrate": "SiGe", "film": "BaWO4", "fit": 1}, "method": "One abrupt interface between two stoichiometric slabs in vacuum, at 0 K, with the film strained to the substrate. Indices are on the axes of each space group's standard setting. Each crystal was relaxed beforehand in r²SCAN+rVV10 in VASP. The learned potential PET-MAD ranked its faces and endings, and with D3 chose the arrangement, and but for magnetic metals and some other magnets set the film's thinning and inner displacements and each slab's far face, which DFT holds as they are. r²SCAN+rVV10 in our DFT code (PAW, 480 eV, dipole correction) relaxed up to 6 Å on each side of the interface, and the same atoms of each slab alone, for up to three pairs of endings. The values are those of the pair with the highest work of separation less the cost of its two cuts, which is the potential's less what the bare slabs gain in DFT. Band edges are those of the unstrained bulk crystals in HSE06, plus any spin–orbit shift from r²SCAN in VASP, lined up by the atoms' potentials in each slab's middle, and followed to the interface along any field there.", "check_against_measurements": {"summary": "The valence offsets were compared with published measurements on 103 pairs, whatever face was measured, and the conduction offsets on 40, many of them derived from measured gaps. They were 0.91 and 0.93 eV off (root mean square). Half of the valence offsets were within 0.38 eV, but 19 missed by over 1 eV, and the worst by 3.9 eV. Sorted afterwards, those with a face that is said to be made neutral by a partly filled plane, or with a warning of a field, did no better than predicting no change, and those with a gap of over 6 eV were about 1.2 eV off. The work and the dipole are unchecked. About a fifth of the library was added after this comparison: most of its magnets, ordered alloys and semimetals, every crystal of over 24 atoms, and those with Pr, Nd or a noble gas.", "properties": {"valence offset": {"bar": "missed, with a mean error in a change of 0.92 eV, against a bar of 0.35 and 1.76 for predicting no change", "least_change_taken_as_resolved": "0.95 eV"}, "conduction offset": {"bar": "missed, with a mean error in a change of 0.70 eV, against a bar of 0.35 and 1.42 for predicting no change", "least_change_taken_as_resolved": "0.95 eV"}}}, "known_limit": "Our DFT code often warns that a k-mesh, which is shifted off Γ, lacks the crystal's symmetry. For 107 bulk crystals with that warning, the HSE06 gaps were within 0.1 eV of VASP's. Its effect on the slabs is untested.", "warnings": ["Nothing tests how far the two crystals would react in time, or whether this interface could be grown. Other faces, endings or oxygen contents can give very different values."], "caution": "Some of these results are doubtful; see the notes after them.", "substrate": {"formula": "SiGe", "space_group": "F-43m", "lattice_lengths_A": [5.53, 5.53, 5.53], "face": "(110)", "cells_in_the_ending": 1, "outer_planes_before_relaxing": "SiGe, SiGe at 2.0 Å", "on_the_relaxed_bare_face": "each element's outermost atom lies at a depth of 0.0 Å for Ge and 0.8 Å for Si", "hse06_gap_eV": 1.01, "r2scan_rvv10_gap_without_spin_orbit_coupling_eV": 0.72, "spin_orbit_coupling_included": true, "bare_ionisation_energy_eV": 5.11, "bare_electron_affinity_eV": 4.1}, "film": {"formula": "BaWO4", "space_group": "I4_1/a", "lattice_lengths_A": [5.609, 5.609, 12.56], "face": "(001)", "cells_in_the_ending": 1, "outer_planes_before_relaxing": "O₂, BaW at 1.0 Å, O₂ at 2.0 Å", "on_the_relaxed_bare_face": "each element's outermost atom lies at a depth of 0.0 Å for O, 0.9 Å for Ba and 1.0 Å for W", "note": "The lattice lengths are the unstrained crystal's, and the bare levels the strained film's.", "hse06_gap_eV": 6.22, "r2scan_rvv10_gap_without_spin_orbit_coupling_eV": 5.19, "spin_orbit_coupling_included": true, "bare_ionisation_energy_eV": 7.98, "bare_electron_affinity_eV": 1.76}, "fit": "2 cells of BaWO₄(001) on 3 of SiGe(110), with [100] along [001], in 64.9 Å² and 150 atoms; the film is strained by +4.6% and −1.4% in the plane and −1.6% along its normal", "values": {"valence_offset_eV": -4.82, "conduction_offset_eV": 0.39, "work_of_separation_J_per_m2": 0.68, "shortest_distance_across_A": 1.74, "interface_dipole_eV": -1.94, "alignment": "straddling (type I), with the lower conduction edge in SiGe and the higher valence edge in SiGe"}, "standard_errors": {}, "definitions": {"valence_offset_eV": "The film's valence edge less the substrate's.", "conduction_offset_eV": "The film's conduction edge less the substrate's.", "work_of_separation_J_per_m2": "The energy to part the interface into two relaxed slabs, with the film still strained.", "shortest_distance_across_A": "The shortest distance between an atom of the substrate and one of the film.", "interface_dipole_eV": "How far joining raises the film's levels against the substrate's, from where a common vacuum level puts them."}, "search": ["the learned potential PET-MAD, with D3's dispersion, relaxed 32 placings, and has a work of separation of 0.80 J/m² for this one", "SiGe ends, before relaxing and in one cell of its face, in SiGe, SiGe at 2.0 Å", "BaWO₄ ends, before relaxing and in one cell of its face, in O₂, BaW at 1.0 Å, O₂ at 2.0 Å", "the far face of SiGe, away from the interface, is capped with hydrogen, which the count of atoms includes"], "other_endings": [], "bonding": "shortest distance across 1.74 Å (O–Si, the film's atom first); contacts within 1.17 times their covalent radii and 0.7 Å of both atoms' shortest: O–Si 3.1 per nm² at 1.74–1.76 Å, Ba–Ge 3.1 per nm² at 3.10–3.33 Å, Ba–Si 1.5 per nm² at 3.15 Å", "structure": {"cell_A": [[0.0, 5.53, 0.0], [-11.732, 0.0, 0.0], [0.0, 0.0, 56.0]], "symbols": "Ge Si Ge Si Ge Si Ge Si Ge Si Ge Si Ge Si Ge Si Ge Si Ge Si Ge Si Ge Si H H Ge Si Ge Si Ge Si Ge Si Ge Si Ge Si Ge Si Ge Si Ge Si Ge Si Ge Si Ge Si H H Ge Si Ge Si Ge Si Ge Si Ge Si Ge Si Ge Si Ge Si Ge Si Ge Si Ge Si Ge Si H H O O Ba W O O O O Ba W O O O O Ba W O O O O Ba W O O O O Ba W O O O O Ba W O O O O Ba W O O O O Ba W O O O O Ba W O O O O Ba W O O O O Ba W O O O O Ba W O O", "substrate_atoms": 78, "positions_from_the_learned_potential_A": [[-5.86, 2.75, 8.17], [-3.9, 1.4, 8.16], [-7.81, 0.0, 10.09], [-5.86, 4.15, 10.09], [-5.86, 2.77, 12.05], [-7.82, 1.38, 12.05], [-7.82, 0.0, 14.0], [-5.87, 4.15, 14.0], [-5.87, 2.77, 15.96], [-7.82, 1.38, 15.96], [-7.82, 5.53, 17.91], [-5.87, 4.15, 17.91], [-5.87, 2.77, 19.87], [-7.82, 1.38, 19.87], [-7.82, 0.0, 21.82], [-5.87, 4.15, 21.82], [-5.87, 2.77, 23.78], [-7.82, 1.38, 23.78], [-7.81, 0.0, 25.74], [-5.87, 4.13, 25.76], [-5.85, 2.77, 27.72], [-7.8, 1.34, 27.74], [-7.83, 0.17, 29.81], [-5.79, 4.29, 29.61], [-5.86, 3.64, 6.92], [-3.9, 0.52, 6.95], [-1.95, 2.75, 8.17], [-11.72, 1.4, 8.16], [-3.9, 0.0, 10.09], [-1.95, 4.15, 10.09], [-1.95, 2.77, 12.05], [-3.91, 1.38, 12.05], [-3.91, 0.0, 14.0], [-1.96, 4.15, 14.0], [-1.96, 2.77, 15.96], [-3.91, 1.38, 15.96], [-3.91, 5.53, 17.91], [-1.96, 4.15, 17.91], [-1.96, 2.77, 19.87], [-3.91, 1.38, 19.87], [-3.91, 0.0, 21.82], [-1.96, 4.15, 21.82], [-1.96, 2.77, 23.78], [-3.91, 1.38, 23.78], [-3.93, 0.01, 25.74], [-1.98, 4.16, 25.71], [-2.0, 2.8, 27.67], [-3.91, 1.35, 27.72], [-3.82, 0.17, 29.79], [-2.05, 3.95, 29.76], [-1.95, 3.64, 6.92], [-11.72, 0.52, 6.95], [-9.77, 2.75, 8.17], [-7.81, 1.4, 8.16], [-11.72, 0.0, 10.09], [-9.77, 4.15, 10.09], [-9.77, 2.77, 12.05], [-11.73, 1.38, 12.05], [0.0, 0.0, 14.0], [-9.78, 4.15, 14.0], [-9.78, 2.77, 15.96], [0.0, 1.38, 15.96], [0.0, 5.53, 17.91], [-9.78, 4.15, 17.91], [-9.78, 2.77, 19.87], [0.0, 1.38, 19.87], [0.0, 0.0, 21.82], [-9.78, 4.15, 21.82], [-9.78, 2.77, 23.78], [0.0, 1.38, 23.78], [-11.73, 5.52, 25.74], [-9.77, 4.14, 25.75], [-9.76, 2.72, 27.7], [-0.05, 1.44, 27.65], [-0.16, 5.38, 29.44], [-9.75, 4.25, 29.55], [-9.77, 3.64, 6.92], [-7.81, 0.52, 6.95], [-4.44, 0.78, 49.08], [-6.12, 3.93, 49.08], [-8.21, 2.35, 48.17], [-5.28, 5.12, 48.07], [-3.96, 4.27, 47.17], [-6.59, 0.42, 47.15], [-6.58, 3.1, 46.07], [-3.98, 1.59, 46.07], [-8.21, 5.11, 45.1], [-5.28, 2.34, 45.1], [-6.04, 1.07, 44.1], [-4.51, 3.62, 44.1], [-7.45, 3.62, 43.02], [-3.11, 1.07, 43.02], [-5.28, 5.11, 42.01], [-8.21, 2.34, 42.02], [-6.92, 1.65, 41.01], [-3.64, 3.04, 41.01], [-3.64, 0.27, 39.93], [-6.92, 4.41, 39.93], [-5.28, 2.34, 38.93], [-8.21, 5.11, 38.92], [-3.11, 3.84, 37.91], [-7.45, 0.85, 37.92], [-4.51, 0.85, 36.84], [-6.04, 3.84, 36.84], [-8.2, 2.33, 35.9], [-5.3, 5.12, 35.87], [-3.97, 4.52, 34.83], [-6.67, 0.28, 34.96], [-6.41, 2.95, 33.66], [-3.63, 2.25, 33.11], [-8.12, 4.91, 32.87], [-5.3, 2.21, 32.47], [-5.77, 0.53, 32.37], [-5.67, 3.24, 30.98], [-10.31, 0.78, 49.08], [-0.26, 3.93, 49.08], [-2.34, 2.35, 48.17], [-11.14, 5.12, 48.07], [-9.82, 4.27, 47.17], [-0.73, 0.42, 47.15], [-0.71, 3.1, 46.07], [-9.85, 1.59, 46.07], [-2.35, 5.11, 45.1], [-11.15, 2.34, 45.1], [-0.18, 1.07, 44.1], [-10.38, 3.62, 44.1], [-1.58, 3.62, 43.02], [-8.97, 1.07, 43.02], [-11.14, 5.11, 42.01], [-2.34, 2.34, 42.02], [-1.05, 1.65, 41.01], [-9.51, 3.04, 41.01], [-9.51, 0.27, 39.93], [-1.06, 4.41, 39.93], [-11.14, 2.34, 38.93], [-2.35, 5.11, 38.92], [-8.98, 3.84, 37.91], [-1.58, 0.85, 37.92], [-10.38, 0.85, 36.84], [-0.18, 3.84, 36.84], [-2.36, 2.36, 35.87], [-11.15, 5.11, 35.86], [-9.86, 4.39, 34.86], [-0.69, 0.31, 34.84], [-0.45, 3.07, 33.17], [-9.7, 1.66, 33.25], [-2.3, 5.12, 32.76], [-10.98, 2.25, 32.18], [-0.01, 0.86, 31.33], [-10.04, 3.42, 31.08]], "relaxed_positions_A": [[-5.86, 2.75, 8.17], [-3.9, 1.4, 8.16], [-7.81, 0.0, 10.09], [-5.86, 4.15, 10.09], [-5.86, 2.77, 12.05], [-7.82, 1.38, 12.05], [-7.82, 0.0, 14.0], [-5.87, 4.15, 14.0], [-5.87, 2.77, 15.96], [-7.82, 1.38, 15.96], [-7.82, 5.53, 17.91], [-5.87, 4.15, 17.91], [-5.87, 2.77, 19.87], [-7.82, 1.38, 19.87], [-7.82, 0.0, 21.82], [-5.87, 4.15, 21.82], [-5.87, 2.77, 23.78], [-7.82, 1.38, 23.78], [-7.82, -0.0, 25.74], [-5.88, 4.13, 25.76], [-5.88, 2.76, 27.73], [-7.81, 1.32, 27.72], [-7.87, 0.15, 29.8], [-5.84, 4.27, 29.61], [-5.86, 3.64, 6.92], [-3.9, 0.52, 6.95], [-1.95, 2.75, 8.17], [-11.72, 1.4, 8.16], [-3.9, 0.0, 10.09], [-1.95, 4.15, 10.09], [-1.95, 2.77, 12.05], [-3.91, 1.38, 12.05], [-3.91, 0.0, 14.0], [-1.96, 4.15, 14.0], [-1.96, 2.77, 15.96], [-3.91, 1.38, 15.96], [-3.91, 5.53, 17.91], [-1.96, 4.15, 17.91], [-1.96, 2.77, 19.87], [-3.91, 1.38, 19.87], [-3.91, 0.0, 21.82], [-1.96, 4.15, 21.82], [-1.96, 2.77, 23.78], [-3.91, 1.38, 23.78], [-3.94, 0.01, 25.74], [-1.99, 4.16, 25.72], [-2.01, 2.78, 27.66], [-3.94, 1.34, 27.73], [-3.91, 0.19, 29.8], [-2.12, 3.95, 29.77], [-1.95, 3.64, 6.92], [-11.72, 0.52, 6.95], [-9.77, 2.75, 8.17], [-7.81, 1.4, 8.16], [-11.72, 0.0, 10.09], [-9.77, 4.15, 10.09], [-9.77, 2.77, 12.05], [-11.73, 1.38, 12.05], [0.0, 0.0, 14.0], [-9.78, 4.15, 14.0], [-9.78, 2.77, 15.96], [0.0, 1.38, 15.96], [0.0, 5.53, 17.91], [-9.78, 4.15, 17.91], [-9.78, 2.77, 19.87], [0.0, 1.38, 19.87], [0.0, 0.0, 21.82], [-9.78, 4.15, 21.82], [-9.78, 2.77, 23.78], [0.0, 1.38, 23.78], [-11.74, 5.5, 25.71], [-9.77, 4.13, 25.76], [-9.77, 2.7, 27.71], [-0.05, 1.43, 27.64], [-0.21, 5.21, 29.21], [-9.81, 4.21, 29.59], [-9.77, 3.64, 6.92], [-7.81, 0.52, 6.95], [-4.36, 0.8, 49.02], [-6.04, 3.96, 49.02], [-8.12, 2.37, 48.11], [-5.19, 5.14, 48.02], [-3.87, 4.3, 47.11], [-6.51, 0.45, 47.1], [-6.49, 3.13, 46.02], [-3.9, 1.61, 46.02], [-8.13, 5.13, 45.05], [-5.2, 2.37, 45.04], [-5.96, 1.1, 44.04], [-4.43, 3.64, 44.05], [-7.36, 3.64, 42.97], [-3.02, 1.1, 42.97], [-5.19, 5.13, 41.96], [-8.13, 2.37, 41.97], [-6.83, 1.67, 40.96], [-3.56, 3.06, 40.96], [-3.56, 0.29, 39.87], [-6.84, 4.44, 39.87], [-5.19, 2.37, 38.87], [-8.13, 5.13, 38.86], [-3.03, 3.86, 37.86], [-7.36, 0.88, 37.87], [-4.43, 0.88, 36.78], [-5.96, 3.86, 36.79], [-8.12, 2.36, 35.75], [-5.22, 5.15, 35.8], [-3.89, 4.56, 34.76], [-6.61, 0.3, 34.93], [-6.29, 2.94, 33.68], [-3.56, 2.23, 33.13], [-7.99, 4.88, 32.79], [-5.22, 2.19, 32.45], [-5.7, 0.52, 32.41], [-5.71, 3.25, 31.01], [-10.22, 0.8, 49.02], [-0.17, 3.96, 49.02], [-2.26, 2.37, 48.11], [-11.06, 5.14, 48.02], [-9.74, 4.3, 47.11], [-0.64, 0.45, 47.1], [-0.62, 3.13, 46.02], [-9.76, 1.61, 46.02], [-2.26, 5.13, 45.05], [-11.06, 2.37, 45.04], [-0.09, 1.1, 44.04], [-10.3, 3.64, 44.05], [-1.5, 3.64, 42.97], [-8.89, 1.1, 42.97], [-11.06, 5.13, 41.96], [-2.26, 2.37, 41.97], [-0.97, 1.67, 40.96], [-9.42, 3.06, 40.96], [-9.42, 0.29, 39.87], [-0.97, 4.44, 39.87], [-11.06, 2.37, 38.87], [-2.26, 5.13, 38.86], [-8.89, 3.86, 37.86], [-1.5, 0.88, 37.87], [-10.3, 0.88, 36.78], [-0.09, 3.86, 36.79], [-2.27, 2.43, 35.68], [-11.07, 5.15, 35.79], [-9.77, 4.45, 34.79], [-0.63, 0.36, 34.81], [-0.4, 3.15, 33.4], [-9.57, 1.77, 33.41], [-2.24, 5.22, 32.65], [-10.92, 2.33, 32.39], [0.05, 0.9, 31.71], [-10.09, 3.43, 31.14]], "largest_force_eV_per_A": 0.074}, "notes_on_the_results": {"warnings": ["Alone, the slab of SiGe has states deep in its gap, as a face that isn't fully reconstructed does. Its bare levels, the dipole and the work may therefore be far from a real surface's, and so may the line-up where the crystals hardly bond.", "The joined cell has rearranged, moving an atom of O in BaWO₄ by 1.5 Å, and another search could end elsewhere."]}, "run_times": ["structure search with the learned potential PET-MAD and D3 (150 atoms): 499 s on 16 vCPUs (AMD EPYC).", "r²SCAN+rVV10 potentials and edges of a bulk crystal in our DFT code, 2 runs (2 to 12 atoms): 3 to 6 s each on 16 vCPUs (AMD EPYC).", "HSE06 band edges of a bulk crystal in our DFT code, 2 runs (2 to 12 atoms): 4 to 25 s each on 16 vCPUs (AMD EPYC, Intel Xeon).", "r²SCAN+rVV10 relaxation of a slab in our DFT code, 3 runs (72 to 150 atoms): 55 to 406 s each on 16 vCPUs (AMD EPYC).", "r²SCAN+rVV10 single point of a slab in our DFT code, 3 runs (72 to 150 atoms): 38 to 115 s each on 16 vCPUs (AMD EPYC)."]}